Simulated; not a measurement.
{"reaction": "Sn(N(CH3)2)4 + Si2H6 → Sn(N(CH3)2)3(SiH3) + SiH3N(CH3)2", "what": "Silylation in the gas: N(CH3)2 on Sn changes places with SiH3 on the Si of Si2H6.", "about": "One reaction of two uncharged molecules in the gas. The first is a precursor for atomic layer or chemical vapour deposition, a fragment of one or the product of its earlier exchanges, and the other a co-reactant, etchant, by-product or radical that it may meet. Such reactions run where doses overlap, and are only analogues of those on a surface. The reaction was listed by rule, so the same pair may react faster in another way, and its molecules may never have been made. Each is taken as a monomer, though some, such as BH3 and many of Al's, dimerise. Formulas show which atoms are joined, and no multiple bonds.", "method": {"program": "PySCF 2.15.1, in Gaussian basis sets with density fitting. Elements beyond Kr have scalar-relativistic core potentials, and lighter ones no relativity.", "search": "The learned potential OrbMol-v2 searched each molecule's shapes, conformers and spins. It sought the path from random guesses with the bonds half made, and by drawing the free molecules together, and followed each saddle down on both sides. Isomers of one complex are taken to interconvert freely.", "structures": "The lowest few forms of each molecule and the lowest path's saddles were relaxed in ωB97X-D3(BJ), in def2-TZVP with def2-SVP on C and H. So were that path's intermediates, and the reactants' complex and the deepest one where the potential binds them by over 34 kJ/mol, in one whole spin. That functional also gave the harmonic vibrations (by finite differences), the dipoles, the Mayer bond orders and the Hirshfeld charges, whose free atoms are spherical, spin-restricted Hartree–Fock ones.", "energies": "Single points on those structures in def2-TZVPD, with no counterpoise correction. ωB97M-V is the main method, and each molecule has the spin that is lowest in it. Open shells are unrestricted, and so is a singlet saddle, pair's complex or molecule with a partly filled d shell, where ωB97X-D3(BJ) finds that lower. Those states were tested for stability only in that functional, from which the others start. The d⁰ molecules of Cr, Ru and Os were tested too, unless a doubt says otherwise, but are taken as open shells only where all four functionals prefer that by 8 kJ/mol or more, since exact exchange favours it. Other singlet molecules are restricted and untested. r²SCAN has no exact exchange, and usually puts barriers too low. Spin–orbit coupling is left out, but for the levels of free O, OH and halogen atoms, which are from separate first-order PBE0 runs in our DFT code.", "thermal_terms": "Ideal gases at 1 bar, of rigid rotors with unscaled harmonic vibrations, each in one conformer. The entropy of modes under about 100 cm⁻¹ is damped by Grimme's formula. All the methods share these terms.", "rates": "Transition-state theory from the free reactants over each saddle, with Eckart's tunnelling. That is in series with their meeting, as hard spheres 5 Å across, and with the products' parting, by detailed balance with such a meeting (or for a single product, with its falling apart at kT/h). They're forward rates, in the limit of high pressure, with any complex in a steady state. An error of 10 kJ/mol changes one eightfold at 300 °C. The shared entropies' error can be tenfold too, and isn't in the spread."}, "known_errors": ["Against measurements on small molecules, ωB97M-V missed three of our five marks. Its reaction enthalpies are off by 7 kJ/mol on average (8%) in 27 cases with no transition metal, which passed, and by 20 (24%) in 14 with one, which missed. Its 16 rates of abstraction are off threefold on average, which passed. Its 12 other rates are off twentyfold, and their changes between like cases by 106%, which missed. The worst are its only two of transition metals: Ti(NMe2)4 with NH3 is ten million times too slow, for no known reason, and Fe(CO)4 with H2, which changes spin, 20,000 times too fast. Its 20 activation energies are off by 7 kJ/mol (42%), which missed. In that order CCSD(T), which lacks that Ti case, is off by 6%, 16%, elevenfold, eightfold and 21%. Four more cases have no calculated rate. Nearly all the rates are of silanes and germanes, and none is of Mo, W, Ru, Rh or Ir, nor of an exchange between centres, a silylation, an addition to an oxo or a transfer of O.", "In 47 random cases with a rate, most of them small, a separate search from other random starts gave one over ten times higher in 1 (2%), by 300,000 times, and over ten times lower in 2.", "DFT refines only the potential's lowest saddle for a stage, unless that fails. "], "molecules": {"Sn(N(CH3)2)4": {"spin": "singlet", "reacting_bonds": ["Sn–N 2.01 Å, order 0.87"], "charges_e": ["Sn +0.66"], "dipole_D": 0.01, "symmetry_number": 4}, "Si2H6": {"spin": "singlet", "reacting_bonds": ["Si–Si 2.33 Å, order 0.95"], "charges_e": ["Si +0.20"], "dipole_D": 0.0, "symmetry_number": 6}, "Sn(N(CH3)2)3(SiH3)": {"spin": "singlet", "reacting_bonds": ["Sn–Si 2.54 Å, order 0.92"], "charges_e": ["Sn +0.52"], "dipole_D": 0.62, "symmetry_number": 1}, "SiH3N(CH3)2": {"spin": "singlet", "reacting_bonds": ["Si–N 1.72 Å, order 1.11"], "charges_e": ["Si +0.34"], "dipole_D": 1.06, "symmetry_number": 1}}, "reaction_enthalpy_at_298_K_kJ_mol": {"ωB97M-V": -69.5, "PW6B95-D3(BJ)": -68.9, "PBE0-D3(BJ)": -67.4, "r²SCAN-D4": -67.0, "range": "2.5 kJ/mol, 4% of their mean size", "signs": "agree"}, "of_which_zero_point_kJ_mol": 2.8, "reaction_entropy_at_298_K_J_mol_K": 35.6, "ωB97M-V_reaction_free_energy_at_1_bar_kJ_mol": {"100 °C": -82.7, "200 °C": -86.1, "300 °C": -89.3, "400 °C": -92.5}, "paths": [{"whole_spin": "singlet", "tries": 224, "path": "The lowest found. A lower one may exist.", "stages": [{"saddle_between": "the reactants' complex and the products' complex, by descents in DFT", "imaginary_mode_cm-1": "257i", "enthalpy_over_the_free_reactants_at_298_K_kJ_mol": {"ωB97M-V": 73.7, "PW6B95-D3(BJ)": 61.2, "PBE0-D3(BJ)": 66.0, "r²SCAN-D4": 66.9, "range": "12.5 kJ/mol, 19% of their mean size", "signs": "agree"}, "of_which_zero_point_kJ_mol": 16.5, "entropy_at_298_K_J_mol_K": -210.9, "parting": ["Sn–N 2.15 Å, order 0.53", "Si–Si 2.56 Å, order 0.69"], "forming": ["Sn–Si 2.99 Å, order 0.38", "Si–N 1.91 Å, order 0.66"], "other_bonds_between_the_two": ["Sn–Si 3.22 Å, order 0.14"], "charge_on_the_first_reactants_atoms_e": 0.22, "structure_Å": "Sn 0.00 0.00 0.00; C -1.40 2.49 -1.10; H -0.62 2.92 -0.46; H -2.39 2.76 -0.67; H -1.34 2.99 -2.09; N -1.23 1.06 -1.22; C -2.26 0.43 -2.00; H -2.29 0.83 -3.03; H -3.28 0.58 -1.57; H -2.08 -0.66 -2.07; C 2.29 1.58 1.34; H 1.81 1.30 2.29; H 2.62 2.63 1.44; H 3.20 0.96 1.22; N 1.36 1.47 0.24; C 1.96 1.89 -1.02; H 2.86 1.29 -1.29; H 2.29 2.95 -0.95; H 1.24 1.82 -1.84; C -2.41 0.73 1.69; H -3.05 0.55 2.56; H -1.86 1.67 1.83; H -3.04 0.83 0.79; N -1.46 -0.38 1.53; C -2.19 -1.62 1.19; H -2.69 -1.52 0.22; H -2.94 -1.83 1.97; H -1.49 -2.46 1.14; C 0.64 -1.29 -2.56; H 1.74 -1.34 -2.65; H 0.22 -2.01 -3.29; H 0.31 -0.29 -2.86; N 0.16 -1.60 -1.22; C 0.56 -2.94 -0.82; H 0.22 -3.17 0.20; H 0.09 -3.68 -1.49; H 1.65 -3.10 -0.84; Si 1.65 -1.54 1.97; H 1.51 -3.01 2.23; H 2.53 -0.99 3.03; H 2.45 -1.44 0.70; Si -0.44 -0.64 3.12; H 0.37 -1.51 4.05; H -1.76 -0.89 3.84; H -0.04 0.77 3.38"}]}], "rates": {"°C": [100, 200, 300, 400], "log10_rate_constant_cm3_per_molecule_and_s": {"ωB97M-V": [-27.6, -25.1, -23.4, -22.2], "PW6B95-D3(BJ)": [-25.8, -23.7, -22.3, -21.2], "PBE0-D3(BJ)": [-26.5, -24.2, -22.7, -21.6], "r²SCAN-D4": [-26.6, -24.3, -22.8, -21.7], "range": [1.8, 1.4, 1.1, 1.0]}, "ωB97M-V_log10_chance_per_collision": [-18.1, -15.6, -14.0, -12.8], "ωB97M-V_limited_at_300_°C_by": "a saddle", "ωB97M-V_tunnelling_factor_at_the_highest_saddle": [1.0, 1.0, 1.0, 1.0]}, "run_times": ["search over shapes, conformers and spins, with the learned potential OrbMol-v2, 2 runs (32 to 37 atoms): 169 to 261 s each on 16 vCPUs (AMD EPYC).", "ωB97X-D3(BJ) relaxations and vibrations, and single points in four functionals, in PySCF, 2 runs (32 to 37 atoms): 3,603 to 5,681 s each on 16 vCPUs (AMD EPYC, Intel Xeon).", "search over shapes, conformers and spins, with the learned potential OrbMol-v2, 2 runs (8 to 13 atoms): 16 to 20 s each on 4 vCPUs (AMD EPYC, Intel Xeon).", "ωB97X-D3(BJ) relaxations and vibrations, and single points in four functionals, in PySCF, 2 runs (8 to 13 atoms): 60 to 245 s each on 4 vCPUs (AMD EPYC).", "search for a reaction's path, with the learned potential OrbMol-v2 (45 atoms): 5,267 s on 16 vCPUs (AMD EPYC).", "ωB97X-D3(BJ) saddle search and vibrations, and single points in four functionals, in PySCF (45 atoms): 35,561 s on 32 vCPUs (AMD EPYC).", "search for a reaction's path, with the learned potential OrbMol-v2 (45 atoms): 4,726 s on 32 vCPUs (AMD EPYC)."]}